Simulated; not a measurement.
{"formula": "Y6Ag16Al7", "space_group": "Fm-3m", "property": "Bader charges", "method": {"name": "r²SCAN, with Bader's analysis of an all-electron density by linearised augmented plane waves (LAPW), on the structure that was relaxed by PAW", "program": "The DFT code, after a first analysis in the DFT code", "known_error": "LAPW is used since a first analysis by PAW showed a very flat density between the atoms. There a small change of the density can create, remove or multiply the electrons outside the atoms, and the DFT code warns that even a small error or strain can change an atom's charge by over 1 e. We give no figure for LAPW's own error, and these values are for one functional, one volume and one k-mesh, and for its default basis. A larger basis can still change or remove a faint maximum."}, "notes": ["Sites are numbered by element in the order of the structure's list, and are given only where an element's atoms differ by 0.05 e or more.", "A Bader charge is not an oxidation state: in a salt it's usually smaller, and in an alloy it also counts how the atoms share the space.", "Our own script averages the atoms' charges, and gives any maximum of the density on a bond between two like atoms of a non-metal or metalloid to those atoms.", "Electrons between the atoms, as in an electride, count as an atom's unless the density has a maximum there."], "structure": {"cell": {"a": 13.078}, "sites": [["Y", "24e", 0.2892, 0, 0], ["Ag", "32f", 0.1182, 0.1182, 0.1182], ["Ag", "32f", 0.3323, 0.3323, 0.3323], ["Al", "4a", 0, 0, 0], ["Al", "24d", 0, 0.25, 0.25]], "relaxed_in": "r²SCAN", "starting_structure": "a guess, made by putting other elements into another crystal's structure, and relaxing or resizing it with learned potentials"}, "values": {"mean_charges_e": {"Y": 1.6, "Ag": -1.02, "Al": 0.95}, "charges_of_unlike_sites_e": {"Ag1": -0.79, "Ag2": -1.24, "Al1": 1.46, "Al2": 0.87}, "mean_basin_volumes_Å3": {"Y": 17.8, "Ag": 22.9, "Al": 12.2}, "electrons_outside_the_atoms_per_formula_unit": 0.02}, "ground_state": {"method": "r²SCAN", "program": "dft", "energy_above_hull_meV_per_atom": 3, "magnetic_order": "none"}, "notes_on_the_results": {"notes": ["The density has maxima away from the nuclei, whose 0.02 electrons per formula unit belong to no atom.", "The cell's one such maximum is faint: on the way to a nearby nucleus the density falls by only 0.029%. The charges of a formula unit's atoms add up to the electrons outside the atoms, and so depend on it too.", "A run by PAW on the same build, with a cutoff of 700 eV, has 0.02 electrons per formula unit outside the atoms, and the same charges within 0.01 e."]}, "run_times": {"this_property": ["r²SCAN single point with Bader charges (29 atoms, 6×6×6 k-mesh): 47 s on 16 vCPUs (Intel Xeon).", "r²SCAN all-electron LAPW single point with Bader charges (29 atoms, 6×6×6 k-mesh): 10 min on 4 vCPUs (Intel Xeon).", "r²SCAN single point with Bader charges (29 atoms, 6×6×6 k-mesh, 700 eV cutoff): 44 s on 4 vCPUs (Intel Xeon).", "Together these used 57 vCPU-minutes."]}}